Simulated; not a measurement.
{"film": "Mo3Al", "about": "The clean faces of a conductor for atomic layer deposition.", "method": "Plane-wave PAW DFT, with no Hubbard U or spin–orbit coupling. rev-vdW-DF2 made the structures, and the other functionals are single points on those. Each energy had a search for lower electronic states, and is extrapolated to no smearing. optB88-vdW is close kin to rev-vdW-DF2, so their agreement shows little, and RPBE has no dispersion, which leaves layered and molecular crystals strained or unbound. Each slab is at least 12 Å thick, with the same ending on both sides and its middle held, and was shaken and relaxed in the face's smallest cell, so no larger reconstruction was searched. optB88-vdW and RPBE have spin on a slab only where rev-vdW-DF2 found a moment. Only up to nine faces with the smallest cells were tried, and none whose two sides can't be alike. Surface energies are at the middle of the range of chemical potentials, whose limits are where the film lies beside its neighbours among the solids that were calculated, by each functional's static energies. The indices are those of a cell with sides of 4.948, 4.948 and 4.948 Å.", "lab_check": "These surface energies and work functions haven't been checked against measurements.", "crystal_in_rev-vdW-DF2": {"space_group": "Pm-3n (223)", "cell_of_the_indices": {"a_Å": 4.948, "b_Å": 4.948, "c_Å": 4.948, "alpha": 90.0, "beta": 90.0, "gamma": 90.0}}, "Al-poor_and_rich_neighbours": {"rev-vdW-DF2": ["Mo", "Mo3Al8"], "r²SCAN+rVV10": ["Mo", "Mo3Al8"], "optB88-vdW": ["Mo", "Mo3Al8"], "RPBE": ["Mo", "Mo3Al8"]}, "faces": [{"face": "(110), ending 3", "outer_planes_as_cut_with_their_depths_in_Å": "Al2 0.0; Mo2 0.9; Mo2 1.8; Mo2 2.6", "cell_in_Å²": 34.6, "surface_energy_in_J/m²": {"rev-vdW-DF2": 2.51, "r²SCAN+rVV10": 2.78, "optB88-vdW": 2.35, "RPBE": 2.18}, "rev-vdW-DF2_at_the_Al-poor_and_rich_limits": [2.64, 2.38], "work_function_in_eV": {"rev-vdW-DF2": 4.36, "r²SCAN+rVV10": 4.32, "optB88-vdW": 4.38, "RPBE": 4.11}, "largest_move_in_rev-vdW-DF2_in_Å": 0.1}, {"face": "(100), ending 1", "outer_planes_as_cut_with_their_depths_in_Å": "AlMo2 0.0; Mo 1.2; AlMo2 2.5; Mo 3.7", "cell_in_Å²": 24.5, "surface_energy_in_J/m²": {"rev-vdW-DF2": 2.85, "r²SCAN+rVV10": 3.1, "optB88-vdW": 2.69, "RPBE": 2.44}, "rev-vdW-DF2_at_the_Al-poor_and_rich_limits": [2.88, 2.82], "work_function_in_eV": {"rev-vdW-DF2": 4.82, "r²SCAN+rVV10": 4.73, "optB88-vdW": 4.82, "RPBE": 4.47}, "largest_move_in_rev-vdW-DF2_in_Å": 0.19}, {"face": "(110), ending 2", "outer_planes_as_cut_with_their_depths_in_Å": "Mo2 0.0; Al2 0.9; Mo2 1.8; Mo2 2.6", "cell_in_Å²": 34.6, "surface_energy_in_J/m²": {"rev-vdW-DF2": 2.91, "r²SCAN+rVV10": 3.18, "optB88-vdW": 2.75, "RPBE": 2.51}, "rev-vdW-DF2_at_the_Al-poor_and_rich_limits": [2.96, 2.87], "work_function_in_eV": {"rev-vdW-DF2": 4.11, "r²SCAN+rVV10": 3.95, "optB88-vdW": 4.12, "RPBE": 3.72}, "largest_move_in_rev-vdW-DF2_in_Å": 0.3, "magnetic_in": ["r²SCAN+rVV10"]}, {"face": "(210), ending 3", "outer_planes_as_cut_with_their_depths_in_Å": "Al 0.0; Mo 0.6; AlMo4 1.1; Mo 1.7", "cell_in_Å²": 54.8, "surface_energy_in_J/m²": {"rev-vdW-DF2": 2.92, "r²SCAN+rVV10": 3.17, "optB88-vdW": 2.76, "RPBE": 2.51}, "rev-vdW-DF2_at_the_Al-poor_and_rich_limits": [2.96, 2.88], "work_function_in_eV": {"rev-vdW-DF2": 4.52, "r²SCAN+rVV10": 4.45, "optB88-vdW": 4.53, "RPBE": 4.2}, "largest_move_in_rev-vdW-DF2_in_Å": 0.24, "magnetic_in": ["r²SCAN+rVV10"]}, {"face": "(210), ending 2", "outer_planes_as_cut_with_their_depths_in_Å": "Mo 0.0; Al 0.6; Mo 1.1; AlMo4 1.7", "cell_in_Å²": 54.8, "surface_energy_in_J/m²": {"rev-vdW-DF2": 3.04, "r²SCAN+rVV10": 3.31, "optB88-vdW": 2.87, "RPBE": 2.62}, "rev-vdW-DF2_at_the_Al-poor_and_rich_limits": [3.06, 3.03], "work_function_in_eV": {"rev-vdW-DF2": 4.15, "r²SCAN+rVV10": 3.96, "optB88-vdW": 4.16, "RPBE": 3.77}, "largest_move_in_rev-vdW-DF2_in_Å": 0.3}, {"face": "(211), ending 1", "outer_planes_as_cut_with_their_depths_in_Å": "Mo2 0.0; Al2Mo2 0.5; Mo2 1.0; Mo2 2.0", "cell_in_Å²": 60.0, "surface_energy_in_J/m²": {"rev-vdW-DF2": 3.14, "r²SCAN+rVV10": 3.39, "optB88-vdW": 2.97, "RPBE": 2.69}, "work_function_in_eV": {"rev-vdW-DF2": 4.49, "r²SCAN+rVV10": 4.37, "optB88-vdW": 4.5, "RPBE": 4.12}, "largest_move_in_rev-vdW-DF2_in_Å": 0.28}, {"face": "(111), ending 1", "outer_planes_as_cut_with_their_depths_in_Å": "Al 0.0; Mo3 0.7; Al 1.4; Mo3 2.1", "cell_in_Å²": 42.4, "surface_energy_in_J/m²": {"rev-vdW-DF2": 3.16, "r²SCAN+rVV10": 3.45, "optB88-vdW": 2.99, "RPBE": 2.76}, "rev-vdW-DF2_at_the_Al-poor_and_rich_limits": [3.21, 3.11], "work_function_in_eV": {"rev-vdW-DF2": 4.41, "r²SCAN+rVV10": 4.31, "optB88-vdW": 4.42, "RPBE": 4.08}, "largest_move_in_rev-vdW-DF2_in_Å": 0.18}, {"face": "(211), ending 2", "outer_planes_as_cut_with_their_depths_in_Å": "Al2Mo2 0.0; Mo2 0.5; Mo2 1.5; Al2Mo2 2.0", "cell_in_Å²": 60.0, "surface_energy_in_J/m²": {"rev-vdW-DF2": 3.21, "r²SCAN+rVV10": 3.51, "optB88-vdW": 3.04, "RPBE": 2.8}, "rev-vdW-DF2_at_the_Al-poor_and_rich_limits": [3.26, 3.16], "work_function_in_eV": {"rev-vdW-DF2": 4.14, "r²SCAN+rVV10": 3.98, "optB88-vdW": 4.15, "RPBE": 3.77}, "largest_move_in_rev-vdW-DF2_in_Å": 0.25}, {"face": "(210), ending 4", "outer_planes_as_cut_with_their_depths_in_Å": "Mo 0.0; AlMo4 0.6; Mo 1.1; Al 1.7", "cell_in_Å²": 54.8, "surface_energy_in_J/m²": {"rev-vdW-DF2": 3.23, "r²SCAN+rVV10": 3.48, "optB88-vdW": 3.06, "RPBE": 2.77}, "rev-vdW-DF2_at_the_Al-poor_and_rich_limits": [3.19, 3.27], "work_function_in_eV": {"rev-vdW-DF2": 4.61, "r²SCAN+rVV10": 4.51, "optB88-vdW": 4.61, "RPBE": 4.23}, "largest_move_in_rev-vdW-DF2_in_Å": 0.24}, {"face": "(100), ending 2", "outer_planes_as_cut_with_their_depths_in_Å": "Mo 0.0; AlMo2 1.2; Mo 2.5; AlMo2 3.7", "cell_in_Å²": 24.5, "surface_energy_in_J/m²": {"rev-vdW-DF2": 3.25, "r²SCAN+rVV10": 3.5, "optB88-vdW": 3.07, "RPBE": 2.79}, "rev-vdW-DF2_at_the_Al-poor_and_rich_limits": [3.22, 3.28], "work_function_in_eV": {"rev-vdW-DF2": 4.33, "r²SCAN+rVV10": 4.2, "optB88-vdW": 4.33, "RPBE": 3.94}, "largest_move_in_rev-vdW-DF2_in_Å": 0.15}, {"face": "(210), ending 1", "outer_planes_as_cut_with_their_depths_in_Å": "AlMo4 0.0; Mo 0.6; Al 1.1; Mo 1.7", "cell_in_Å²": 54.8, "surface_energy_in_J/m²": {"rev-vdW-DF2": 3.32, "r²SCAN+rVV10": 3.59, "optB88-vdW": 3.14, "RPBE": 2.87}, "rev-vdW-DF2_at_the_Al-poor_and_rich_limits": [3.3, 3.33], "work_function_in_eV": {"rev-vdW-DF2": 4.68, "r²SCAN+rVV10": 4.56, "optB88-vdW": 4.69, "RPBE": 4.32}, "largest_move_in_rev-vdW-DF2_in_Å": 0.19, "magnetic_in": ["r²SCAN+rVV10"]}, {"face": "(211), ending 3", "outer_planes_as_cut_with_their_depths_in_Å": "Mo2 0.0; Mo2 1.0; Al2Mo2 1.5; Mo2 2.0", "cell_in_Å²": 60.0, "surface_energy_in_J/m²": {"rev-vdW-DF2": 3.47, "r²SCAN+rVV10": 3.73, "optB88-vdW": 3.29, "RPBE": 2.98}, "rev-vdW-DF2_at_the_Al-poor_and_rich_limits": [3.42, 3.52], "work_function_in_eV": {"rev-vdW-DF2": 4.02, "r²SCAN+rVV10": 3.82, "optB88-vdW": 4.03, "RPBE": 3.6}, "largest_move_in_rev-vdW-DF2_in_Å": 0.32}, {"face": "(111), ending 2", "outer_planes_as_cut_with_their_depths_in_Å": "Mo3 0.0; Al 0.7; Mo3 1.4; Al 2.1", "cell_in_Å²": 42.4, "surface_energy_in_J/m²": {"rev-vdW-DF2": 3.54, "r²SCAN+rVV10": 3.8, "optB88-vdW": 3.36, "RPBE": 3.05}, "rev-vdW-DF2_at_the_Al-poor_and_rich_limits": [3.48, 3.59], "work_function_in_eV": {"rev-vdW-DF2": 4.28, "r²SCAN+rVV10": 4.1, "optB88-vdW": 4.29, "RPBE": 3.86}, "largest_move_in_rev-vdW-DF2_in_Å": 0.28}, {"face": "(110), ending 4", "outer_planes_as_cut_with_their_depths_in_Å": "Mo2 0.0; Mo2 0.9; Mo2 1.8; Al2 2.6", "cell_in_Å²": 34.6, "surface_energy_in_J/m²": {"rev-vdW-DF2": 3.66, "r²SCAN+rVV10": 3.93, "optB88-vdW": 3.47, "RPBE": 3.14}, "rev-vdW-DF2_at_the_Al-poor_and_rich_limits": [3.53, 3.79], "work_function_in_eV": {"rev-vdW-DF2": 4.2, "r²SCAN+rVV10": 4.06, "optB88-vdW": 4.22, "RPBE": 3.74}, "largest_move_in_rev-vdW-DF2_in_Å": 0.21, "magnetic_in": ["r²SCAN+rVV10"]}, {"face": "(110), ending 1", "outer_planes_as_cut_with_their_depths_in_Å": "Mo2 0.0; Mo2 0.9; Al2 1.8; Mo2 2.6", "cell_in_Å²": 34.6, "surface_energy_in_J/m²": {"rev-vdW-DF2": 3.7, "r²SCAN+rVV10": 3.97, "optB88-vdW": 3.52, "RPBE": 3.23}, "rev-vdW-DF2_at_the_Al-poor_and_rich_limits": [3.65, 3.74], "work_function_in_eV": {"rev-vdW-DF2": 4.66, "r²SCAN+rVV10": 4.58, "optB88-vdW": 4.66, "RPBE": 4.21}, "largest_move_in_rev-vdW-DF2_in_Å": 0.2, "magnetic_in": ["r²SCAN+rVV10"]}], "lowest": {"rev-vdW-DF2": "(110), ending 3", "r²SCAN+rVV10": "(110), ending 3", "optB88-vdW": "(110), ending 3", "RPBE": "(110), ending 3"}, "lowest_slab_in_rev-vdW-DF2": {"cell": {"a_Å": 4.948, "b_Å": 6.998, "c_Å": 27.0, "alpha": 90.0, "beta": 90.0, "gamma": 90.0}, "fractional_positions": "Al 0.0008 0.0058 0.2255; Al 0.5010 0.4942 0.2255; Mo 0.5008 0.1174 0.2553; Mo 0.0010 0.3826 0.2553; Mo 0.2510 0.7499 0.2886; Mo 0.7509 0.7500 0.2886; Mo 0.5005 0.3665 0.3190; Mo 0.0005 0.1334 0.3191; Al 0.0005 0.5006 0.3522; Al 0.5006 0.9994 0.3522; Mo 0.5004 0.6244 0.3842; Mo 0.0005 0.8756 0.3842; Mo 0.2503 0.2500 0.4166; Mo 0.7502 0.2500 0.4166; Mo 0.5000 0.8750 0.4490; Mo 0.0000 0.6250 0.4490; Al 0.0000 0.0000 0.4814; Al 0.5000 0.5000 0.4814; Mo 0.5000 0.1250 0.5138; Mo 0.0000 0.3750 0.5138; Mo 0.2500 0.7500 0.5462; Mo 0.7501 0.7500 0.5462; Mo 0.5001 0.3756 0.5786; Mo 0.0002 0.1245 0.5786; Al 0.0001 0.4994 0.6106; Al 0.5002 0.0007 0.6106; Mo 0.5002 0.6335 0.6438; Mo 0.0001 0.8666 0.6438; Mo 0.2503 0.2501 0.6742; Mo 0.7503 0.2500 0.6742; Mo 0.5007 0.8826 0.7075; Mo 0.0008 0.6174 0.7075; Al 0.0007 0.9942 0.7373; Al 0.5007 0.5059 0.7373"}, "run_times": ["rev-vdW-DF2 relaxation of a slab, 15 runs (21 to 56 atoms): 44 to 416 s each on 16 vCPUs (AMD EPYC, Intel Xeon).", "rev-vdW-DF2 single point, with a search for lower electronic states, 15 runs (21 to 56 atoms): 95 to 818 s each on 16 vCPUs (AMD EPYC, Intel Xeon).", "r²SCAN+rVV10 single point, with a search for lower electronic states, 15 runs (21 to 56 atoms): 152 to 2,662 s each on 16 vCPUs (AMD EPYC, Intel Xeon).", "optB88-vdW single point, with a search for lower electronic states, 15 runs (21 to 56 atoms): 22 to 193 s each on 16 vCPUs (AMD EPYC, Intel Xeon).", "RPBE single point, with a search for lower electronic states, 15 runs (21 to 56 atoms): 18 to 161 s each on 16 vCPUs (AMD EPYC, Intel Xeon)."]}